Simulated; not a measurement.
{"reaction": "SiHCl3 + N2H4 → SiHCl2NHNH2 + HCl", "what": "Protolysis in the gas: the NH2NH of N2H4 takes the place of Cl on Si, and that leaves with its H.", "about": "One reaction of two uncharged molecules in the gas. The first is a precursor for atomic layer or chemical vapour deposition, a fragment of one or the product of its earlier exchanges, and the other a co-reactant, etchant, by-product or radical that it may meet. Such reactions run where doses overlap, and are only analogues of those on a surface. The reaction was listed by rule, so the same pair may react faster in another way, and its molecules may never have been made. Each is taken as a monomer, though some, such as BH3 and many of Al's, dimerise. Formulas show which atoms are joined, and no multiple bonds.", "method": {"program": "PySCF 2.15.1, in Gaussian basis sets with density fitting. Elements beyond Kr have scalar-relativistic core potentials, and lighter ones no relativity.", "search": "The learned potential OrbMol-v2 searched each molecule's shapes, conformers and spins. It sought the path from random guesses with the bonds half made, and by drawing the free molecules together, and followed each saddle down on both sides. Isomers of one complex are taken to interconvert freely.", "structures": "The lowest few forms of each molecule and the lowest path's saddles were relaxed in ωB97X-D3(BJ), in def2-TZVP with def2-SVP on C and H. So were that path's intermediates, and the reactants' complex and the deepest one where the potential binds them by over 34 kJ/mol, in one whole spin. That functional also gave the harmonic vibrations (by finite differences), the dipoles, the Mayer bond orders and the Hirshfeld charges, whose free atoms are spherical, spin-restricted Hartree–Fock ones.", "energies": "Single points on those structures in def2-TZVPD, with no counterpoise correction. ωB97M-V is the main method, and each molecule has the spin that is lowest in it. Open shells are unrestricted, and so is a singlet saddle, pair's complex or molecule with a partly filled d shell, where ωB97X-D3(BJ) finds that lower. Those states were tested for stability only in that functional, from which the others start. The d⁰ molecules of Cr, Ru and Os were tested too, unless a doubt says otherwise, but are taken as open shells only where all four functionals prefer that by 8 kJ/mol or more, since exact exchange favours it. Other singlet molecules are restricted and untested. r²SCAN has no exact exchange, and usually puts barriers too low. Spin–orbit coupling is left out, but for the levels of free O, OH and halogen atoms, which are from separate first-order PBE0 runs in our DFT code.", "CCSD(T)": "On restricted Hartree–Fock orbitals with a frozen core, in def2-TZVPP, plus MP2's change on going to def2-QZVPP. It isn't extrapolated to a complete basis. Transition metals' outer s and p shells, and the d shells of Ga to Br and In to I, are correlated in these valence bases with no counterpoise correction, which overbinds their saddles and complexes (by up to 26 kJ/mol, or 39%, in a few tests in MP2).", "thermal_terms": "Ideal gases at 1 bar, of rigid rotors with unscaled harmonic vibrations, each in one conformer. The entropy of modes under about 100 cm⁻¹ is damped by Grimme's formula. All the methods share these terms.", "rates": "Transition-state theory from the free reactants over each saddle, with Eckart's tunnelling. That is in series with their meeting, as hard spheres 5 Å across, and with the products' parting, by detailed balance with such a meeting (or for a single product, with its falling apart at kT/h). They're forward rates, in the limit of high pressure, with any complex in a steady state. An error of 10 kJ/mol changes one eightfold at 300 °C. The shared entropies' error can be tenfold too, and isn't in the spread."}, "known_errors": ["Against measurements on small molecules, ωB97M-V missed three of our five marks. Its reaction enthalpies are off by 7 kJ/mol on average (8%) in 27 cases with no transition metal, which passed, and by 20 (24%) in 14 with one, which missed. Its 16 rates of abstraction are off threefold on average, which passed. Its 12 other rates are off twentyfold, and their changes between like cases by 106%, which missed. The worst are its only two of transition metals: Ti(NMe2)4 with NH3 is ten million times too slow, for no known reason, and Fe(CO)4 with H2, which changes spin, 20,000 times too fast. Its 20 activation energies are off by 7 kJ/mol (42%), which missed. In that order CCSD(T), which lacks that Ti case, is off by 6%, 16%, elevenfold, eightfold and 21%. Four more cases have no calculated rate. Nearly all the rates are of silanes and germanes, and none is of Mo, W, Ru, Rh or Ir, nor of an exchange between centres, a silylation, an addition to an oxo or a transfer of O.", "In 47 random cases with a rate, most of them small, a separate search from other random starts gave one over ten times higher in 1 (2%), by 300,000 times, and over ten times lower in 2.", "DFT refines only the potential's lowest saddle for a stage, unless that fails. "], "molecules": {"SiHCl3": {"spin": "singlet", "reacting_bonds": ["Si–Cl 2.03 Å, order 1.22"], "charges_e": ["Si +0.35"], "dipole_D": 0.83, "symmetry_number": 3}, "N2H4": {"spin": "singlet", "reacting_bonds": ["H–N 1.02 Å, order 0.99"], "dipole_D": 2.04, "symmetry_number": 2}, "SiHCl2NHNH2": {"spin": "singlet", "reacting_bonds": ["Si–N 1.70 Å, order 1.20; summed over that group's 2 donor atoms, 1.25"], "charges_e": ["Si +0.38"], "dipole_D": 3.19, "symmetry_number": 1}, "HCl": {"spin": "singlet", "reacting_bonds": ["H–Cl 1.28 Å, order 0.99"], "dipole_D": 1.26, "symmetry_number": 1}}, "reaction_enthalpy_at_298_K_kJ_mol": {"ωB97M-V": 17.1, "PW6B95-D3(BJ)": 20.5, "PBE0-D3(BJ)": 20.1, "r²SCAN-D4": 19.1, "CCSD(T)": 16.4, "range": "4.1 kJ/mol, 22% of their mean size", "signs": "agree"}, "of_which_zero_point_kJ_mol": -11.5, "reaction_entropy_at_298_K_J_mol_K": -4.8, "ωB97M-V_reaction_free_energy_at_1_bar_kJ_mol": {"100 °C": 19.0, "200 °C": 19.5, "300 °C": 19.8, "400 °C": 20.0}, "paths": [{"whole_spin": "singlet", "tries": 240, "path": "The lowest found. A lower one may exist.", "stages": [{"saddle_between": "the reactants' complex and the products' complex, by descents in DFT", "imaginary_mode_cm-1": "162i", "enthalpy_over_the_free_reactants_at_298_K_kJ_mol": {"ωB97M-V": 36.2, "PW6B95-D3(BJ)": 39.7, "PBE0-D3(BJ)": 28.0, "r²SCAN-D4": 25.0, "CCSD(T)": 40.2, "range": "15.2 kJ/mol, 45% of their mean size", "signs": "agree"}, "of_which_zero_point_kJ_mol": 1.0, "entropy_at_298_K_J_mol_K": -162.4, "parting": ["Si–Cl 3.03 Å, order 0.23", "H–N 1.12 Å, order 0.67"], "forming": ["Si–N 1.82 Å, order 0.90; summed over that group's 2 donor atoms, 0.99", "H–Cl 1.75 Å, order 0.38"], "charge_on_the_first_reactants_atoms_e": -0.29, "structure_Å": "Cl 0.00 0.00 0.00; Si -0.62 1.17 1.51; H 0.37 1.93 2.25; Cl -1.97 2.53 0.76; Cl 0.78 -0.66 3.47; N -2.17 0.85 3.75; H -2.37 1.82 3.51; H -1.40 0.82 4.41; N -1.69 0.17 2.58; H -2.46 -0.30 2.11; H -0.90 -0.53 2.96"}], "lowest_complexes_found": [{"what": "the reactants' complex", "enthalpy_over_the_free_reactants_at_298_K_kJ_mol": {"ωB97M-V": -26.9, "PW6B95-D3(BJ)": -27.2, "PBE0-D3(BJ)": -33.3, "r²SCAN-D4": -34.3, "range": "7.4 kJ/mol, 24% of their mean size", "signs": "agree"}, "entropy_at_298_K_J_mol_K": -166.4, "parting": ["Si–Cl 2.10 Å, order 1.05", "H–N 1.02 Å, order 0.98"], "forming": ["Si–N 2.03 Å, order 0.67; summed over that group's 2 donor atoms, 0.70", "H–Cl 2.56 Å, order 0.04"], "charge_on_the_first_reactants_atoms_e": -0.28}]}], "rates": {"°C": [100, 200, 300, 400], "log10_rate_constant_cm3_per_molecule_and_s": {"ωB97M-V": [-20.0, -18.8, -18.0, -17.4], "PW6B95-D3(BJ)": [-20.5, -19.2, -18.3, -17.7], "PBE0-D3(BJ)": [-18.9, -17.9, -17.3, -16.8], "r²SCAN-D4": [-18.4, -17.6, -17.0, -16.6], "CCSD(T)": [-20.6, -19.3, -18.4, -17.8], "range": [2.2, 1.7, 1.4, 1.2]}, "ωB97M-V_log10_chance_per_collision": [-10.7, -9.5, -8.8, -8.2], "ωB97M-V_limited_at_300_°C_by": "a saddle", "ωB97M-V_tunnelling_factor_at_the_highest_saddle": [1.0, 1.0, 1.0, 1.0]}, "run_times": ["search over shapes, conformers and spins, with the learned potential OrbMol-v2, 4 runs (2 to 9 atoms): 10 to 25 s each on 4 vCPUs (AMD EPYC).", "ωB97X-D3(BJ) relaxations and vibrations, and single points in four functionals, in PySCF, 2 runs (5 to 9 atoms): 83 to 245 s each on 8 vCPUs (AMD EPYC, Intel Xeon).", "ωB97X-D3(BJ) relaxations and vibrations, and single points in four functionals, in PySCF, 2 runs (2 to 6 atoms): 8 to 35 s each on 4 vCPUs (AMD EPYC).", "search for a reaction's path, with the learned potential OrbMol-v2, 2 runs (11 atoms): 282 to 392 s each on 16 vCPUs (AMD EPYC).", "ωB97X-D3(BJ) saddle search and vibrations, and single points in four functionals, in PySCF (11 atoms): 1,188 s on 8 vCPUs (AMD EPYC).", "ωB97X-D3(BJ) relaxation of a complex, its vibrations, and single points in four functionals, in PySCF (11 atoms): 452 s on 8 vCPUs (AMD EPYC).", "CCSD(T) in a triple-zeta basis, and MP2 in that and a quadruple-zeta one, in PySCF (11 atoms): 514 s on 16 vCPUs (AMD EPYC).", "CCSD(T) in a triple-zeta basis, and MP2 in that and a quadruple-zeta one, in PySCF, 3 runs (2 to 6 atoms): 4 to 143 s each on 4 vCPUs (AMD EPYC).", "CCSD(T) in a triple-zeta basis, and MP2 in that and a quadruple-zeta one, in PySCF (9 atoms): 208 s on 8 vCPUs (Intel Xeon)."]}